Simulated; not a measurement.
{"formula": "V4InC3", "space_group": "P6_3/mmc", "property": "orbital make-up of the electronic states", "method": {"name": "r²SCAN, with Löwdin's projections of the states", "program": "our DFT code", "known_error": "In our tests on 61 crystals, our DFT code and VASP agreed within 0.05 eV on a centre and 1 point on a share nine times in ten, but another choice of orbitals often changes a share by 10 to 60% of itself, and typically moves a centre by 0.1 eV, or by 0.3 for an early metal's d and 0.7 for a metal's p."}, "notes": ["Our DFT code projects the states on free atoms' orbitals, made orthogonal by Löwdin's method, and our own script averages over energy, so counts and shares are approximate.", "A shell's centre is the mean energy of the middle 80% of its filled states, over all its element's atoms, and its marks are the means around their 10% and 90% points. Its count includes its share of the bonds, so a formally empty shell has one too.", "Energies are from the Fermi level, and states are counted down to −17 eV. A shell may have gaps between its marks, so its centre is a mean and needn't be a level. Weight in a distant band can pull a mark far out, and the centre too.", "Densities of states are of both spins, and are converged to about 5%, except beside narrow peaks and in dips. Those at the Fermi level are averaged over about 0.1 eV, so beside a steep edge they take in its tail.", "The rest of the states lies in shells that aren't named, such as most elements' outer s, or in no orbital, as between the atoms. Most metals' empty p shells aren't projected on, so their neighbours' counts and shares take in part of that weight.", "These states are calculated without spin–orbit coupling, which would split In 5p."], "structure": {"cell": {"a": 2.951, "c": 23.315}, "sites": [["V", "4e", 0, 0, 0.1486], ["V", "4f", "1/3", "2/3", 0.0524], ["In", "2c", "1/3", "2/3", 0.25], ["C", "2a", 0, 0, 0], ["C", "4f", "1/3", "2/3", 0.6045]], "relaxed_in": "r²SCAN", "starting_structure": "a guess, made by putting other elements into a known structure and scaling its cell"}, "values": {"filled_shells": {"V 3d": {"electrons_per_atom": 3.8, "centre_eV": -3.08, "lower_mark_eV": -7.4, "upper_mark_eV": -0.5}, "In 5s": {"electrons_per_atom": 1.1, "centre_eV": -6.36, "lower_mark_eV": -9.9, "upper_mark_eV": -2.5}, "In 5p": {"electrons_per_atom": 2.3, "centre_eV": -3.96, "lower_mark_eV": null, "upper_mark_eV": -1.5}, "C 2p": {"electrons_per_atom": 3.3, "centre_eV": -4.57, "lower_mark_eV": -6.3, "upper_mark_eV": -2.6}}, "states_at_the_fermi_level_per_eV_per_atom": 0.39, "mean_states_per_eV_per_atom_in_ranges_from_the_fermi_level": {"−1.5 to 0 eV": 0.42, "−0.3 to 0 eV": 0.36, "0 to 0.3 eV": 0.44, "0 to 1.5 eV": 0.89}, "shares_at_the_fermi_level_percent": {"V 3d": 93, "C 2p": 3, "In 5p": 2, "the rest": 2}, "states_at_the_fermi_level_per_eV_per_atom_of_its_element": {"V 3d": 0.73, "In 5s": 0.001, "In 5p": 0.067, "C 2p": 0.028}}, "ground_state": {"method": "r²SCAN", "program": "our DFT code", "energy_above_hull_meV_per_atom": 35, "magnetic_order": "none"}, "notes_on_the_results": {"notes": ["Part of In 5p lies far down, among the s bands, which pull its lower mark down to −8.6 eV, so that isn't given as a value.", "Within 1.5 eV of the Fermi level the density of states, per eV and atom and averaged over about 0.1 eV, is highest (1.51) at +1.10 eV. Within 1.5 eV of the Fermi level it is lowest (0.27) at the lower end of that range."]}, "run_times": {"this_property": ["Our DFT code, r²SCAN single point with density of states (16 atoms, 588 k-points, 2,028-point k-mesh for the density of states): 19 s on 16 vCPUs (AMD EPYC)."]}}